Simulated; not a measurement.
{"property": "nucleation of a metal on a surface: a small cluster, flat against heaped", "metal": "Ru", "atoms": 2, "substrate": "TiN(111), with a full layer of O in the places of the next N", "series": ["Ru clusters on TiN(111), with a full layer of O in the places of the next N, by the number of atoms", "Clusters of 2 atoms on TiN(111), with a full layer of O in the places of the next N, by the metal", "Clusters of 2 Ru atoms, by the substrate"], "slab": "The slab was cut from the bulk crystal, with 7 atomic layers, of which 4 are Ti. The lowest 3 are held at the bulk's places. A held layer of O covers its back. Its cell has 108 atoms. The full, ordered layer is an idealised ending.", "method": "Plane-wave PAW DFT, with a dipole correction, a 3×3 k-mesh and 0.15 eV of Gaussian smearing, from which the energies are extrapolated to none. r²SCAN+rVV10 (cutoff 570 eV) chose the structures. RPBE (510 eV) and PBEsol (510 eV) relaxed those again wherever they give a value, with no wider search. All are on r²SCAN+rVV10's lattice. In the DFT code each final energy had a search for lower electronic states with collinear spins, which doesn't try every magnetic order. There is no spin–orbit, zero-point or thermal term, and no vibrations were calculated. The free atom is in each method's lowest state, which needn't be the real atom's.", "search": "The learned potentials PET-MAD-S v1.6.0 and PET-OMat-S v1.0.0 (with D3) and a third one relaxed 350 random, grown and altered starts, and any that split or came within 4.3 Å of its periodic image was dropped. r²SCAN+rVV10 at 450 eV on a 2×2 k-mesh shifted off Γ began to relax 18 of their low structures, and went on with 11, of which 5 had the full settings. A potential also chose some of the relaxations' steps, but every structure here ends on DFT's own forces (at most 0.06 eV/Å, or 0.08 in the other relaxed methods).", "definitions": "A cluster is heaped if an atom sits on top of others, or stands over 1.2 Å above one and clearly further from the slab, so an upright one counts. Any other is called flat, and can be tilted, puckered or even three-dimensional. Either may be a saddle. One under which a bond of the slab has parted counts apart, as reacted. Reactions, alloying and defects weren't searched for. But for their difference, the energies are of the lower of flat and heaped, and a positive binding is a gain.", "known_errors": "This method missed our own marks against measurements. In r²SCAN+rVV10, dimers' binding on metals had a median error of 47% (0.09 eV; always guessing the measured median gives 34%), too strong in 6 of 14, with the right sign in 10 of 11 changes over 0.1 eV. Lone atoms' binding, nearly all on metals, had a median error of 26% (0.53 eV; always guessing the measured median gives 15%), too strong in 21 of 26, with the right sign in 48 of 62 changes over 0.1 eV. Whether the flat cluster of six is the lower gave the observed wetting in 50 of 59 pairs, and wrongly said 'wets' in 9 and 'does not wet' in 0, while guessing that metals alone are wetted gets 50. No nitride, silica or passivated face was among these. A search of twice the effort from another seed, on 25 random pairs of this sort, ended over 0.1 eV lower for 8 of 129 structures and as much higher for 1 (by at most 1.2 eV, or 11% of that one's binding against free atoms). It found 6 forms that the first hadn't, and missed 3. With a denser mesh (and a metal one layer thicker) or a wider sheet, the binding per atom of 12 clusters of four against free atoms moved by at most 0.09 eV (2%). Heaped less flat moved by at most 0.11 eV (10% of its mean size), but for one case whose new search missed the lowest heap, by 2.0 eV.", "doubts": ["Some of these results are doubtful; see the notes after them."], "energies_eV": {"binding per atom, against lone adatoms": {"r²SCAN+rVV10": -0.15, "RPBE": 0.13, "PBEsol": -0.13}, "binding of the last atom, against a lone adatom": {"r²SCAN+rVV10": -0.29, "RPBE": 0.25, "PBEsol": -0.27}, "energy per atom over the bulk metal": {"r²SCAN+rVV10": 3.93, "RPBE": 3.74, "PBEsol": 4.19}, "binding per atom, against free atoms": {"r²SCAN+rVV10": 2.74, "RPBE": 2.23, "PBEsol": 3.58}}, "agreement_on_the_sign": {"binding per atom, against lone adatoms": "the methods disagree"}, "changes_of_form": ["The methods' values for the flat cluster are of unlike magnetic states, whose atoms' moments sum to 4.3 μB in r²SCAN+rVV10, 4.1 μB in RPBE and 1.3 μB in PBEsol."], "forms_not_found": {"heaped": "Of the heaped structures that r²SCAN+rVV10 followed, 6 became flat."}, "reacted_over_the_lowest_intact_in_r²SCAN+rVV10_eV": -1.09, "structures_in_r²SCAN+rVV10": {"surface_cell_ang": [[10.35, 0.0], [-5.17, 8.96]], "flat": {"shape": "a line", "raised_atoms": 0, "distances_between_neighbours_ang": [2.21], "each_atom's_nearest_in_the_slab_ang": ["O 2.10, O 2.11", "O 2.07"], "heights_over_the_clean_slab's_highest_atom_but_H_ang": [1.46, 2.05], "largest_move_of_a_slab_atom_but_H_ang": 0.11, "bader_charge_e": 1.08, "atoms'_Hirshfeld_moments_muB": [1.9, 2.4], "moment_of_the_cell_muB": 4.5, "work_function_eV": 4.51, "binding_within_the_cluster_lifted_off_and_frozen_eV": 2.84, "binding_of_that_frozen_cluster_to_the_slab_eV": 2.65, "distance_to_its_periodic_image_ang": 8.2, "atoms_from_its_middle_ang": ["Ru 0.53 -0.92 -0.29", "Ru -0.53 0.92 0.29"], "nearest_slab_atoms_ang": ["O -0.88 1.51 -1.66", "O 1.80 0.02 -1.68", "O -0.93 -1.55 -1.68", "Ti 0.01 -0.03 -2.74", "O 1.69 -2.93 -1.69", "Ti 2.62 -1.50 -2.75", "Ti -0.01 -3.02 -2.75"]}, "reacted": {"shape": "a line", "distances_between_neighbours_ang": [2.45], "each_atom's_nearest_in_the_slab_ang": ["O 2.05, O 2.07, O 2.21", "O 2.05, O 2.07, O 2.21"], "heights_over_the_clean_slab's_highest_atom_but_H_ang": [0.82, 0.82], "slab_bonds_parted": {"O–Ti": 1}, "largest_move_of_a_slab_atom_but_H_ang": 1.09, "bader_charge_e": 0.62, "atoms'_Hirshfeld_moments_muB": [0.0, 0.0], "moment_of_the_cell_muB": 0.0, "work_function_eV": 4.89, "distance_to_its_periodic_image_ang": 8.3, "atoms_from_its_middle_ang": ["Ru 1.06 -0.61 0.00", "Ru -1.06 0.61 0.00"], "nearest_slab_atoms_ang": ["O -0.82 -1.42 -0.08", "O 2.31 0.87 -0.71", "O -0.40 2.44 -0.71", "O 2.26 -2.33 -0.72", "O -3.14 0.79 -0.72", "Ti -2.12 -0.77 -1.63", "Ti 0.39 -2.22 -1.63", "Ti 0.47 0.82 -1.83", "Ti 2.96 -0.74 -1.70", "Ti -2.12 2.19 -1.70", "N 1.33 -0.73 -3.02", "N -1.29 0.79 -3.02"]}}, "lone_adatom": {"binding_against_the_free_atom_eV": {"r²SCAN+rVV10": 2.89, "RPBE": 2.11, "PBEsol": 3.71}, "in_r²SCAN+rVV10": {"each_atom's_nearest_in_the_slab_ang": ["O 2.10, O 2.10, O 2.10"], "heights_over_the_clean_slab's_highest_atom_but_H_ang": [1.04], "largest_move_of_a_slab_atom_but_H_ang": 0.18, "bader_charge_e": 0.64, "atoms'_Hirshfeld_moments_muB": [2.0], "moment_of_the_cell_muB": 2.1, "work_function_eV": 4.65}}, "free_atom's_unpaired_electrons": {"r²SCAN+rVV10": 4.0, "RPBE": 4.0, "PBEsol": 4.0}, "bulk_metal_cohesive_energy_eV": {"r²SCAN+rVV10": 6.67, "RPBE": 5.98, "PBEsol": 7.77}, "clean_slab_in_r²SCAN+rVV10": {"work_function_eV": 5.64}, "notes_on_the_results": {"doubts": ["With 2 atoms a structure that is over 1 eV lower counts as reacted only because it stretches a bond by under 0.3 Å past our limit. So energies that use that size rest on that limit, and can jump between sizes or metals.", "With 2 Ru a reacted structure lies lower in r²SCAN+rVV10, so the intact ones that the energies use are only metastable."]}, "run_times": ["relaxations with a learned potential, and not DFT, 6 runs (109 to 110 atoms): 1 to 9 s each on one shared H100.", "search for a cluster's structures on the learned potential PET-MAD-S v1.6.0, 2 runs (109 to 110 atoms): 256 to 504 s each on 8 vCPUs (AMD EPYC).", "search for a cluster's structures on the learned potential PET-OMat-S v1.0.0, 2 runs (109 to 110 atoms): 147 to 406 s each on 8 vCPUs (AMD EPYC).", "r²SCAN+rVV10 points of a first look at a cluster, in the DFT code, 9 runs (109 to 110 atoms): 99 to 426 s each on 16 vCPUs (AMD EPYC, Intel Xeon).", "r²SCAN+rVV10 points of a first look at a cluster (first steps chosen on PET-MAD-S v1.6.0, corrected to them), in the DFT code, 8 runs (109 to 110 atoms): 136 to 870 s each on 16 vCPUs (AMD EPYC).", "r²SCAN+rVV10 points of a first look at a cluster (first steps chosen on PET-OMat-S v1.0.0, corrected to them), in the DFT code, 9 runs (109 to 110 atoms): 124 to 303 s each on 16 vCPUs (AMD EPYC).", "r²SCAN+rVV10 points that relax a cluster (first steps chosen on PET-OMat-S v1.0.0, corrected to them), in the DFT code, 4 runs (109 to 110 atoms): 112 to 772 s each on 16 vCPUs (AMD EPYC).", "r²SCAN+rVV10 points that relax a cluster (first steps chosen on PET-MAD-S v1.6.0, corrected to them), in the DFT code, 4 runs (109 to 110 atoms): 359 to 1,800 s each on 16 vCPUs (AMD EPYC).", "r²SCAN+rVV10 points that relax a cluster (first steps chosen on PET-MAD-S v1.6.0, corrected to them), in the DFT code (110 atoms): 107 s on 8 vCPUs (AMD EPYC).", "r²SCAN+rVV10 points that relax a cluster, with the search for lower states (first steps chosen on PET-OMat-S v1.0.0, corrected to them), in the DFT code, 3 runs (110 atoms): 557 to 1,849 s each on 32 vCPUs (AMD EPYC).", "r²SCAN+rVV10 points that relax a cluster, with the search for lower states (first steps chosen on PET-MAD-S v1.6.0, corrected to them), in the DFT code, 2 runs (109 to 110 atoms): 623 to 633 s each on 32 vCPUs (AMD EPYC).", "r²SCAN+rVV10 points that relax a cluster, with the search for lower states, in the DFT code, 2 runs (110 atoms): 3,155 to 6,145 s each on 32 vCPUs (AMD EPYC 9755, Intel Xeon).", "RPBE points that relax a cluster, with the search for lower states (first steps chosen on PET-OMat-S v1.0.0, corrected to them), in the DFT code (110 atoms): 572 s on 32 vCPUs (AMD EPYC).", "PBEsol points that relax a cluster, with the search for lower states (first steps chosen on PET-OMat-S v1.0.0, corrected to them), in the DFT code (110 atoms): 647 s on 32 vCPUs (AMD EPYC).", "r²SCAN+rVV10 single points of a cluster lifted off its slab, with the search for lower states, in the DFT code (2 atoms): 520 s on 8 vCPUs (AMD EPYC).", "r²SCAN+rVV10 relaxation of a clean slab (108 atoms): 559 s on 16 vCPUs (AMD EPYC).", "test of whether clusters break a slab's bonds, on the learned potential PET-MAD-S v1.6.0 (112 atoms): 153 s on 4 vCPUs (AMD EPYC).", "test of whether clusters break a slab's bonds, on the learned potential PET-OMat-S v1.0.0 (112 atoms): 97 s on 4 vCPUs (AMD EPYC).", "drawing of a cluster's random starts, 14 runs (109 to 114 atoms): 1 to 3 s each on 4 vCPUs (AMD EPYC).", "RPBE relaxation of a clean slab, 2 runs (108 atoms): 32 to 301 s each on 16 vCPUs (AMD EPYC).", "RPBE points that relax a cluster, with the search for lower states (first steps chosen on PET-MAD-S v1.6.0, corrected to them), in the DFT code (109 atoms): 232 s on 32 vCPUs (AMD EPYC).", "PBEsol relaxation of a clean slab, 2 runs (108 atoms): 33 to 298 s each on 16 vCPUs (AMD EPYC).", "PBEsol points that relax a cluster, with the search for lower states (first steps chosen on PET-MAD-S v1.6.0, corrected to them), in the DFT code (109 atoms): 346 s on 32 vCPUs (AMD EPYC).", "r²SCAN+rVV10 single point of a clean slab, with the search for lower states, in the DFT code (108 atoms): 525 s on 16 vCPUs (AMD EPYC).", "r²SCAN+rVV10 states of a free atom in the DFT code (1 atoms): 60 s on 8 vCPUs (AMD EPYC).", "r²SCAN+rVV10 relaxation of a bulk metal in the DFT code (2 atoms): 21 s on 8 vCPUs (AMD EPYC).", "RPBE single point of a clean slab, with the search for lower states, in the DFT code (108 atoms): 273 s on 16 vCPUs (AMD EPYC).", "RPBE states of a free atom in the DFT code (1 atoms): 18 s on 8 vCPUs (AMD EPYC).", "RPBE relaxation of a bulk metal in the DFT code (2 atoms): 10 s on 8 vCPUs (AMD EPYC).", "PBEsol single point of a clean slab, with the search for lower states, in the DFT code (108 atoms): 321 s on 16 vCPUs (AMD EPYC).", "PBEsol states of a free atom in the DFT code (1 atoms): 14 s on 8 vCPUs (AMD EPYC).", "PBEsol relaxation of a bulk metal in the DFT code (2 atoms): 10 s on 8 vCPUs (AMD EPYC)."]}